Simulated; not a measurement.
{"formula": "Sr8In2Ge", "space_group": "C2/m", "property": "Bader charges", "method": {"name": "r²SCAN, with Bader's analysis of the density", "program": "our DFT code", "known_error": "In our tests on over 100 crystals, our DFT code's and VASP's mean charges of an element differed by 0.01 e in the median, and by about 0.3 e at most, in perchlorates, where our DFT code's match a calculation with all the electrons."}, "notes": ["Sites are numbered by element in the order of the structure's list, and are given only where an element's atoms differ by 0.05 e or more.", "A Bader charge is not an oxidation state: in a salt it's usually smaller, and in an alloy it also counts how the atoms share the space.", "Our own script averages the atoms' charges, and gives any maximum of the density on a bond between two like atoms of a non-metal or metalloid to those atoms.", "Electrons between the atoms, as in an electride, count as an atom's unless the density has a maximum there."], "caution": "The crystal's structure or ground state is in some doubt; see the notes after the results.", "values": {"mean_charges_e": {"Sr": 1.09, "In": -2.92, "Ge": -2.85}, "charges_of_unlike_sites_e": {"Sr1": 0.97, "Sr2": 1.18, "Sr3": 1.07, "Sr4": 1.13}, "mean_basin_volumes_Å3": {"Sr": 28.1, "In": 73.3, "Ge": 65.5}}, "structure": {"cell": {"a": 20.401, "b": 5.745, "c": 7.877, "beta": 108.9}, "sites": [["Sr", "4i", 0.0944, 0, 0.4272], ["Sr", "4i", 0.1588, 0, 0.9575], ["Sr", "4i", 0.2894, 0, 0.6941], ["Sr", "4i", 0.4745, 0, 0.2054], ["In", "4i", 0.321, 0, 0.2988], ["Ge", "2a", 0, 0, 0]], "relaxed_in": "r²SCAN", "starting_structure": "a guess, made by putting other elements into a known structure and scaling its cell"}, "ground_state": {"method": "r²SCAN", "program": "our DFT code", "energy_above_hull_meV_per_atom": 38, "magnetic_order": "ferromagnetic"}, "notes_on_the_results": {"notes": ["The remaining notes are on the crystal's structure and ground state.", "DFT often gives a metal weak moments that the real one lacks, so this one's may not be real."]}, "run_times": {"this_property": ["Our DFT code, r²SCAN single point with Bader charges (11 atoms, 200 k-points, spin-polarised): 71 s on 16 vCPUs (AMD EPYC)."]}}